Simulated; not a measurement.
{"property": "local vibrational modes of a defect", "host": "monoclinic HfO₂", "formula": "HfO2", "defect": "Ba on a site of Hf paired with S on a site of O", "symbol": "Ba_Hf–S_O", "charge": "+4", "space_group_of_the_host": "P2_1/c", "series": ["Local modes of S on a site of O paired with another defect, in monoclinic HfO₂", "Local modes of Ba_Hf–S_O in monoclinic HfO₂, by charge", "Local modes of Ba_Hf–S_O(+4) across hosts"], "method": "Every value is calculated by DFT, and not measured, in the plane-wave PAW program VASP 6.6.1, and is in the meta-GGA r²SCAN unless it's under another method's name. The cell has 96 sites, on the lattice of r²SCAN in our DFT code, with one mean-value k-point, a cutoff of 500 eV and the PAW files Ba_sv_GW, Hf_sv_GW, O_GW_new and S_GW. Its charge has a uniform background, and its forces no correction for that. Each run began with a rough one in PBEsol, from neutral atoms, whose mismatch in charge can set off a BRMIX warning there. The form and spin that it starts from were the lowest at this charge in HSE06, in a search of many sites, shapes and spins in our DFT code, on an earlier build, in which this charge is stable for some Fermi levels. That leaves out states whose carrier spreads into the host's bands. Such a search misses a lower form in about 4% of cases. r²SCAN relaxed that start, and moved the light atom (S#1) by ±0.02 Å along three axes. The other force constants began as the perfect supercell's in r²SCAN, with guessed springs for new bonds. Those that a local mode needs were then calculated, by further moves along it, until at least 95% of it lay along calculated moves. That analysis is by our own code. To compare methods, the screened hybrid HSE06 and the GGAs PBEsol and RPBE were each set to relax the defect in that cell, and to move it there along the highest of those modes, up to three (only the highest of a degenerate set), allowing for a small change in their shape. All keep that one lattice. Each method's own would change its values. There is no dispersion term, spin–orbit coupling, temperature or zero-point expansion of the lattice.", "lab_check": "For modes of heavier atoms, r²SCAN passed a check against 45 measured lines in semiconductors, with none in an oxide. It found no mode for one. Its harmonic values of the rest were 2.0% off on average and 9% at worst, and its changes between defects in one host were 8% off, with the right sign in 269 of the 270 that were over 3%. HSE06 was about 2% off, and PBEsol and RPBE 3 to 4% too low. Over both H and heavier atoms, 45 isotope shifts were 4.6% off. Most of the measured lines were read in abstracts, reviews and tables, and no mode in a gap of the host's bands was among them.", "known_error": "In 95 defects in oxides, nitrides and other crystals with wide gaps, a cell of about twice this size changed local modes by 0.5% on average and 2.6% at most, but for one that relaxed otherwise. A 2×2×2 k-mesh changed those of about 120 defects by 0.2% on average and 3% at most. Harder PAW files at 950 eV changed 115 defects' modes by 0.5% on average and 7% at most. Moving every atom changed three defects' by at most 0.2%. A mode near a band's edge can count as local in one cell and not in another, and one can be missed if it's weakly localised, above all in a gap, or if it lies mostly on a displaced neighbour. Under 1,000 cm⁻¹ HSE06's values, which come from its forces, are now and then rough. ", "definitions": "A local mode here lies outside the perfect crystal's phonon bands (over 1% above their top, or in a gap and 2.5% clear of them), and has at least 30% of its kinetic energy on the light atoms and their neighbours. The defect's other atoms may have modes of their own, which are given apart, and only where they were calculated and lie over 2% above the bands. The point group is that of the atoms within about 3 Å of the defect, to 0.05 Å. Modes that it makes degenerate are given as one, at their mean, since the cell's shape and its k-points can split them, and can lower the point group too. Wavenumbers are harmonic unless they're called anharmonic, and are for each element's commonest isotope. Whether a mode shows in infrared absorption or Raman scattering isn't calculated. A light atom's force constants and own wavenumbers are with every other atom held, along its three principal axes, and aren't lines of a spectrum. Its quartiles are those of the wavenumbers among which its kinetic energy along that axis is shared once all atoms move. Inside the host's bands these are rough, since they rest mostly on the perfect crystal's force constants, and are no sharp lines. A small v is a vacancy.", "structure_in_r²SCAN": {"shape": "One S lies between the sites, with 3 O at 1.54 to 1.58 Å, 3 Hf at 2.80 to 2.90 Å and 1 Ba at 2.99 Å. One Ba lies 0.90 Å from a 7-fold site of Hf, with 9 O at 2.32 to 3.12 Å and 1 S at 2.99 Å. A 3-fold site of O is empty, 3.47 Å from the S and 1.28 Å from the Ba. Those two atoms are 2.99 Å apart.", "point_group": "C1", "atoms_Å": {"S#1": "0.000 0.000 0.000", "O#2": "0.351 0.841 1.237", "O#3": "0.774 0.721 -1.118", "O#4": "0.854 -1.326 0.086", "Hf#5": "-1.317 -0.019 2.466", "Hf#6": "2.642 -0.377 -0.912", "Hf#7": "-2.792 -0.257 -0.724", "Ba#8": "-0.149 2.968 -0.368"}, "largest_force_left_eV/Å": 0.006}, "electrons_in_r²SCAN": {"net_spin_μB": 0, "least_gap_within_one_spin_at_the_k_point_eV": 4.26, "energies_of_other_net_spins_above_it_unrelaxed_eV": {"2 μB": 4.28}}, "top_of_the_host's_phonon_bands_in_r²SCAN": "820 cm⁻¹, from the force constants of a perfect cell of 144 sites. Those lack the long-range field of the longest longitudinal optical waves, which may lie higher, or in a gap. Without that field a gap among the optical bands can also close, and a mode in it then isn't listed.", "local_modes": [{"r²SCAN_wavenumber_cm⁻¹": 945, "degeneracy": 1, "lies": "15% above the host's phonon bands", "motion": "It mainly stretches O#3–S#1.", "shares_of_its_kinetic_energy": {"O#3": 0.59, "S#1": 0.34}, "moves_for_a_longest_of_1": {"S#1": "-0.35 -0.19 0.36", "O#2": "0.05 0.04 0.02", "O#3": "0.55 0.41 -0.73", "O#4": "0.13 -0.10 0.00"}, "changes_of_bonds_with_those_moves": {"S#1–O#3": 1.52, "S#1–O#4": 0.17, "S#1–Hf#5": -0.5, "S#1–Hf#6": 0.43, "S#1–Hf#7": -0.27, "S#1–Ba#8": 0.22}, "isotopes_in_r²SCAN": [{"change": "³⁴S in place of ³²S at S#1", "wavenumber_cm⁻¹": 935, "shift_cm⁻¹": -9.3}, {"change": "¹⁸O in place of ¹⁶O at O#3", "wavenumber_cm⁻¹": 914, "shift_cm⁻¹": -31.2}], "by_method_cm⁻¹": {"r²SCAN": 945, "HSE06": 985, "PBEsol": 909, "RPBE": 906}, "methods'_range_as_%_of_their_mean": 8.5}, {"r²SCAN_wavenumber_cm⁻¹": 931, "degeneracy": 1, "lies": "13% above the host's phonon bands", "motion": "It mainly stretches O#2–S#1.", "shares_of_its_kinetic_energy": {"O#2": 0.59, "S#1": 0.35}, "moves_for_a_longest_of_1": {"S#1": "-0.17 -0.28 -0.43", "O#2": "0.32 0.52 0.80", "O#3": "0.05 0.04 0.01", "O#4": "0.07 -0.02 0.05"}, "changes_of_bonds_with_those_moves": {"S#1–O#2": 1.54, "S#1–Hf#5": 0.31, "S#1–Hf#7": -0.3, "S#1–Ba#8": 0.22}, "isotopes_in_r²SCAN": [{"change": "³⁴S in place of ³²S at S#1", "wavenumber_cm⁻¹": 921, "shift_cm⁻¹": -9.7}, {"change": "¹⁸O in place of ¹⁶O at O#2", "wavenumber_cm⁻¹": 900, "shift_cm⁻¹": -30.7}], "by_method_cm⁻¹": {"r²SCAN": 931, "HSE06": 978, "PBEsol": 901, "RPBE": 896}, "methods'_range_as_%_of_their_mean": 8.9}, {"r²SCAN_wavenumber_cm⁻¹": 840, "degeneracy": 1, "lies": "2% above the host's phonon bands, but so near them that the longest longitudinal optical waves, which the cell lacks, may reach it", "motion": "It mainly stretches O#4–S#1.", "shares_of_its_kinetic_energy": {"O#4": 0.51, "S#1": 0.31}, "moves_for_a_longest_of_1": {"S#1": "-0.28 0.46 -0.11", "O#2": "0.07 0.00 0.03", "O#3": "0.00 -0.06 0.11", "O#4": "0.56 -0.81 0.18"}, "changes_of_bonds_with_those_moves": {"S#1–O#3": -0.26, "S#1–O#4": 1.54, "S#1–Hf#6": 0.29, "S#1–Hf#7": -0.27, "S#1–Ba#8": -0.5}, "isotopes_in_r²SCAN": [{"change": "³⁴S in place of ³²S at S#1", "wavenumber_cm⁻¹": 833, "shift_cm⁻¹": -7.5}, {"change": "¹⁸O in place of ¹⁶O at O#4", "no_value": "It then mixes with other modes, or no longer counts as local."}], "by_method_cm⁻¹": {"r²SCAN": 840, "HSE06": 890, "PBEsol": 800, "RPBE": 805}, "methods'_range_as_%_of_their_mean": 10.8}], "light_atoms_in_r²SCAN": [{"atom": "S#1", "neighbours_Å": {"O#2": 1.536, "O#3": 1.539, "O#4": 1.579, "Hf#5": 2.796, "Hf#6": 2.82, "Hf#7": 2.896, "Ba#8": 2.995}, "principal_axes": [{"axis": "-0.54 0.05 0.84", "force_constant_eV/Å²": 51.1, "own_wavenumber_cm⁻¹": 659, "quartiles_cm⁻¹": [310, 500, 940]}, {"axis": "0.34 0.93 0.16", "force_constant_eV/Å²": 44.6, "own_wavenumber_cm⁻¹": 616, "quartiles_cm⁻¹": [280, 440, 840]}, {"axis": "0.77 -0.37 0.52", "force_constant_eV/Å²": 36.8, "own_wavenumber_cm⁻¹": 560, "quartiles_cm⁻¹": [220, 390, 840]}]}], "bonds_by_method_Å": {"mean from S#1 to O#2, O#3 and O#4": {"r²SCAN": 1.551, "HSE06": 1.539, "PBEsol": 1.566, "RPBE": 1.571}}, "host_crystal": {"primitive_cell_Å": ["5.1136 0.0000 -0.0068", "0.0000 5.1816 0.0000", "-0.8647 0.0000 5.2237"], "supercell_matrices": {"96 sites": [[0, 0, -2], [2, 0, 1], [-1, -2, 0]]}}, "run_times": ["r²SCAN relaxation, force constants and local modes, in VASP, in the small cell (96 atoms): 5,649 s on 16 vCPUs (AMD EPYC).", "HSE06 relaxation and displacements, in VASP, in the small cell (96 atoms): 12,107 s on 32 vCPUs (Intel Xeon).", "PBEsol relaxation and displacements, in VASP, in the small cell (96 atoms): 1,908 s on 16 vCPUs (AMD EPYC).", "RPBE relaxation and displacements, in VASP, in the small cell (96 atoms): 2,755 s on 16 vCPUs (AMD EPYC).", "r²SCAN single point at another spin, in VASP, in the small cell (96 atoms): 621 s on 32 vCPUs (Intel Xeon)."]}